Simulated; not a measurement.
{"material": "Pm-3m FeNi₃(100) on Fm-3m LiCl(100)", "family": "metals on semiconductors and insulators", "design": {"substrate": "LiCl", "film": "FeNi3", "fit": 1}, "method": "One abrupt interface between two stoichiometric slabs in vacuum, at 0 K, with the film strained to the substrate. Each crystal was relaxed beforehand in r²SCAN+rVV10 in VASP. The learned potential PET-MAD ranked its faces and endings, and with D3 chose the arrangement, and but for a ferromagnet set the film's thinning and inner displacements and each slab's far face, which DFT holds as they are. r²SCAN+rVV10 in our DFT code (PAW, 480 eV, dipole correction) relaxed up to 6 Å on each side of the interface, and the same atoms of each slab alone, for up to three pairs of endings. The values are those of the pair with the highest work of separation less what its two cuts cost in the potential. Band edges are those of the unstrained bulk crystals in HSE06, plus any spin–orbit shift from r²SCAN in VASP, lined up by the atoms' potentials in each slab's middle, and followed to the interface along any field there.", "check_against_measurements": {"summary": "The barriers were compared with published measurements on 249 pairs, whatever face was measured and with a pair's two barriers related by its measured gap, and were 0.45 eV off for electrons and 0.53 for holes (root mean square), with the largest misses on wide gaps. Their differences between two substrates under one metal beat predicting none, though for electrons only narrowly without the gaps of over 5 eV, but those between two metals on one substrate didn't: they were 0.44 eV off against 0.38, though 70% of those measured at 0.2 eV or more had the right sign. The works were compared with those of 62 pairs, mostly from liquid drops on ceramics or glass and then raised by 28% (the median by which the solid metals' calculated surface energies exceed their liquids' measured surface tensions), and were 0.76 J/m² too high on average, most of all on nitrides, SiC and diamond, and their differences were worse than predicting none (1.04 against 0.54 J/m²). The dipole is unchecked. Where two metals' barriers were calculated to differ by 0.65 eV or more, the measured difference was typically a third of that, so a ranking of metals is the calculation's, and may not hold in real contacts. The 25 electron barriers that were calculated at 0.6 eV or less, with 1.5 eV or more for holes, were 0.5 eV too low on average. About a fifth of the library was added after this comparison: most of its magnets, ordered alloys and semimetals, every crystal of over 24 atoms, and those with Pr, Nd or a noble gas. Eleven electron barriers with those metals, seven of them Cr's, were then 0.77 eV off, or 0.43 without Cr on BN, which was 2.2 eV too low. Three more were stopped unfinished.", "properties": {"electron barrier": {"bar": "missed, with an error in a change of substrate of 0.63 eV, against a bar of 0.40 and 1.31 for predicting no change", "least_change_taken_as_resolved": "0.65 eV"}, "hole barrier": {"bar": "missed, with an error in a change of substrate of 0.80 eV, against a bar of 0.40 and 1.71 for predicting no change", "least_change_taken_as_resolved": "0.8 eV"}}, "failed": {"a barrier's change between two metals on one substrate": "an error of 0.44 eV, against a bar of 0.40 and 0.38 for predicting no change", "work of separation": "an error in a change of 1.04 J/m², against a bar of 0.45 and 0.54 for predicting no change"}}, "known_limit": "Against measurements of liquid metals on crystals with a gap, this method's works of separation did worse than predicting no change. They are those of ideal, clean faces, and can be many times the measured ones, above all on diamond, SiC and nitrides. Where a line on other endings gives only their values, their warnings weren't printed. Such an ending may have a field, charge in its bands, next to no gap or rearranged atoms, as about half of those in a test of junctions did. Our DFT code often warns that a k-mesh, which is shifted off Γ, lacks the crystal's symmetry. For 107 bulk crystals with that warning, the HSE06 gaps were within 0.1 eV of VASP's. Its effect on the slabs is untested.", "warnings": ["Nothing tests whether the two crystals would react, or whether this interface could be grown. Other faces, endings or oxygen contents can give very different values."], "substrate": {"formula": "LiCl", "space_group": "Fm-3m", "lattice_lengths_A": [5.083, 5.083, 5.083], "face": "(100)", "cells_in_the_ending": 1, "outer_planes_before_relaxing": "LiCl, LiCl at 2.5 Å", "hse06_gap_eV": 7.89, "spin_orbit_coupling_included": false, "bare_ionisation_energy_eV": 7.88, "bare_electron_affinity_eV": -0.01}, "film": {"formula": "FeNi3", "space_group": "Pm-3m", "lattice_lengths_A": [3.505, 3.505, 3.505], "face": "(100)", "cells_in_the_ending": 1, "outer_planes_before_relaxing": "FeNi, Ni₂ at 1.8 Å", "bare_work_function_eV": 4.75}, "fit": "1 cell of FeNi₃(100) on 1 of LiCl(100), with [001] along [011], in 12.9 Å² and 32 atoms; the film is strained by +2.5% and +2.5% in the plane and −2.8% along its normal", "values": {"electron_barrier_eV": 3.49, "hole_barrier_eV": 4.4, "work_of_separation_J_per_m2": 0.72, "shortest_distance_across_A": 2.51, "interface_dipole_eV": 1.27}, "standard_errors": {}, "definitions": {"electron_barrier_eV": "The substrate's conduction edge less the Fermi level.", "hole_barrier_eV": "The Fermi level less the substrate's valence edge.", "work_of_separation_J_per_m2": "The energy to part the interface into two relaxed slabs, with the film still strained.", "shortest_distance_across_A": "The shortest distance between an atom of the substrate and one of the film.", "interface_dipole_eV": "How far joining raises the film's levels against the substrate's, from where a common vacuum level puts them."}, "search": ["the learned potential PET-MAD, with D3's dispersion, relaxed 32 placings of 2 pairs of endings, and has a work of separation of 1.07 J/m² for this one", "LiCl ends, before relaxing and in one cell of its face, in LiCl, LiCl at 2.5 Å", "FeNi₃ ends, before relaxing and in one cell of its face, in FeNi, Ni₂ at 1.8 Å", "the potential has no spin, and was given Cr in place of Fe", "in the search, ferromagnetic FeNi₃ kept its bulk's structure throughout"], "other_endings": ["in the same DFT with FeNi₃ ending in Ni₂, FeNi at 1.8 Å, which ranks 0.15 J/m² behind: electron barrier 3.32 eV, hole barrier 4.57 eV, dipole +1.40 eV and work of separation 0.57 J/m²"], "bonding": "shortest distance across 2.51 Å (Fe–Cl, the film's atom first); contacts within 1.17 times their covalent radii and 0.7 Å of both atoms' shortest: Fe–Cl 7.7 per nm² at 2.51 Å, Ni–Li 7.7 per nm² at 2.66 Å", "structure": {"cell_A": [[3.594, 0.0, 0.0], [0.0, 3.594, 0.0], [0.0, 0.0, 46.08]], "symbols": "Li Cl Li Cl Li Cl Li Cl Li Cl Li Cl Li Cl Li Cl Ni Ni Fe Ni Ni Ni Fe Ni Ni Ni Fe Ni Ni Ni Fe Ni", "substrate_atoms": 16, "positions_from_the_learned_potential_A": [[1.8, 1.8, 7.08], [0.0, 3.59, 6.9], [0.01, 0.01, 9.44], [1.8, 1.79, 9.51], [1.8, 1.8, 12.03], [0.0, 0.0, 12.03], [0.0, 0.0, 14.57], [1.8, 1.8, 14.57], [1.8, 1.8, 17.11], [0.0, 0.0, 17.11], [0.0, 0.0, 19.65], [1.8, 1.8, 19.65], [1.79, 1.81, 22.06], [3.59, 0.0, 22.25], [3.59, 3.59, 24.72], [1.79, 1.8, 24.85], [3.57, 1.8, 39.18], [1.77, 0.01, 39.18], [1.77, 1.8, 37.48], [3.57, 0.01, 37.48], [3.57, 1.8, 35.77], [1.77, 0.01, 35.77], [1.77, 1.8, 34.07], [3.57, 0.01, 34.07], [3.57, 1.8, 32.37], [1.77, 0.01, 32.37], [1.77, 1.8, 30.66], [3.57, 0.01, 30.66], [3.57, 1.8, 28.96], [1.77, 0.01, 28.96], [1.77, 1.8, 27.26], [3.57, 0.01, 27.26]], "relaxed_positions_A": [[1.8, 1.8, 7.08], [0.0, 3.59, 6.9], [0.01, 0.01, 9.44], [1.8, 1.79, 9.51], [1.8, 1.8, 12.03], [0.0, 0.0, 12.03], [0.0, 0.0, 14.57], [1.8, 1.8, 14.57], [1.8, 1.8, 17.11], [0.0, 0.0, 17.11], [0.0, 0.0, 19.65], [1.8, 1.8, 19.65], [1.79, 1.8, 22.14], [3.59, 0.0, 22.17], [3.59, 3.59, 24.77], [1.79, 1.8, 24.67], [3.57, 1.8, 39.19], [1.77, 0.01, 39.19], [1.77, 1.8, 37.49], [3.57, 0.01, 37.49], [3.57, 1.8, 35.78], [1.77, 0.01, 35.78], [1.77, 1.8, 34.08], [3.57, 0.01, 34.08], [3.57, 1.8, 32.38], [1.77, 0.01, 32.38], [1.77, 1.8, 30.67], [3.57, 0.01, 30.69], [3.57, 1.8, 28.99], [1.78, 0.01, 28.99], [1.78, 1.8, 27.18], [3.57, 0.01, 27.44]], "largest_force_eV_per_A": 0.045}, "run_times": ["structure search with the learned potential PET-MAD and D3 (32 atoms): 60 s on 16 vCPUs (Intel Xeon).", "r²SCAN+rVV10 potentials and edges of a bulk crystal in our DFT code (2 atoms): 7 s on 16 vCPUs (AMD EPYC).", "HSE06 band edges of a bulk crystal in our DFT code (2 atoms): 4 s on 16 vCPUs (AMD EPYC).", "r²SCAN+rVV10 relaxation of a slab in our DFT code, 5 runs (16 to 32 atoms): 20 to 228 s each on 16 vCPUs (AMD EPYC, Intel Xeon).", "r²SCAN+rVV10 single point of a slab in our DFT code, 5 runs (16 to 32 atoms): 25 to 155 s each on 16 vCPUs (AMD EPYC, Intel Xeon)."]}